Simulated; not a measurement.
{"property": "ideal tensile strength", "host": "Hf", "host_structure": "hcp", "load": "tension along [2 -1 -1 0]", "series": ["Ideal strengths of hcp Hf", "The ideal strength of hcp crystals in tension along [2 -1 -1 0]"], "definition": "The crystal is stretched along [2 -1 -1 0], which is z, with its atoms and the other five stresses relaxed. The x axis is along [0 0 0 1]. The ideal strength is the first peak of the true stress against the engineering strain, along a path that keeps the cell's periodicity and the symmetry that the load leaves. It is an upper bound for a crystal with no defects, and real ones usually fail far below it.", "method": "r²SCAN, PBEsol and RPBE each relaxed the crystal and followed its own path, in VASP 6.6.1 (a patched build), in a cell of 2 atoms with 9,216 k-points and Methfessel–Paxton smearing of 0.16 eV. All values are from plane waves to 600 eV and the PAW dataset Hf_sv_GW. Stresses were corrected for the basis's Pulay stress. An optimiser of ours relaxed whatever the load's symmetry leaves free, until what was left should change the stress by about 1% or 0.02 GPa, though a point, even the peak, can be some 6% high where the crystal is about to give way. The highest point was then nudged, within that symmetry, and relaxed again more tightly. A fall of under 2% or 0.12 GPa isn't counted as a peak. The peak is the highest calculated point, so its strain can be off by half a step, and its stress can be about 2% low. The runs had no spin, and at the highest stress a start from parallel moments found no lower state. r²SCAN's path was tested near its highest stress, and further back if it was unstable there. The test took the phonons by finite displacements (Phonopy), at the 16 wavevectors of a supercell of 32 atoms with 125 k-points, and long waves in every direction from the elastic constants under that stress. It misses instabilities at other wavevectors, and any that has healed by that strain. Wavevectors are in the conventional cell's reciprocal vectors. There is no spin–orbit coupling, zero-point motion or temperature.", "known_errors": "On the cases calculated so far, the main method missed its check against published measurements, most of them taken from abstracts or at second hand: the limit in tension should be at least the strength of the best whiskers, nanowires and sheets, and was 2.4 times that at the median of 31 axes. But it was over 10% below in 5, mostly fcc metals along [1 1 0], whose measurements are themselves doubtful. Over all, the order was right in 84% of the pairs whose measurements differ by over 30%. In a sample of cases, a finer k-mesh with less smearing moved most peaks by under 1%, but several metals' by up to 7%. Where a curve pauses, the mesh can also decide whether that pause counts as the first peak, and so change the value severalfold. Single points in a second code, our DFT code, on the same structures gave most peak stresses within 2%, and all over 1 GPa within 6%. A metal's first slope is less certain than its peak. ", "peak_stress_GPa": {"r2SCAN": 6.87, "PBEsol": 5.34, "RPBE": 5.69}, "agreement": "The methods span 1.53 GPa, or 26% of their mean size.", "strain_at_the_peak_percent": {"r2SCAN": 6.9, "PBEsol": 6.0, "RPBE": 6.8}, "how_the_path_ends": {"r2SCAN, PBEsol and RPBE": "The stress passes through a smooth peak."}, "earlier_instability": "In r²SCAN no tested phonon or long wave is clearly unstable at a strain of 6.2%, where the stress is 99% of its highest.", "peak_stress_over_modulus_under_this_load_r2SCAN": 0.043, "unstrained_crystal": {"space_group": "P6_3/mmc (194)", "conventional_cell_to_which_the_indices_refer": {"r2SCAN": {"a_ang": 3.194, "c_ang": 5.037, "gamma": 120.0}, "PBEsol": {"a_ang": 3.159, "c_ang": 4.995, "gamma": 120.0}, "RPBE": {"a_ang": 3.231, "c_ang": 5.106, "gamma": 120.0}}, "modulus_under_this_load_from_the_elastic_constants_r2SCAN_GPa": 160, "the_same_from_a_parabola_through_the_path's_first_three_points_r2SCAN_GPa": 161, "structure_r2SCAN": {"cell_ang": [[0.0, 0.0, 3.194], [0.0, -2.766, -1.597], [5.037, 0.0, 0.0]], "atoms_ang": ["Hf 1.259 -1.844 0.000", "Hf 3.778 -0.922 1.597"]}}, "path_r2SCAN": {"columns": ["strain_percent", "stress_GPa", "energy_meV_per_atom", "volume_change_percent", "strain_along_x_percent", "strain_along_y_percent", "the_Hf–Hf_bond_that_stretches_most_ang"], "rows": ["0.0 | 0.0 | 0.0 | 0.0 | 0.0 | 0.0 | 3.194", "1.0 | 1.53 | 1.1 | 0.5 | -0.3 | -0.3 | 3.226", "2.5 | 3.55 | 6.3 | 1.1 | -0.6 | -0.8 | 3.274", "5.0 | 6.1 | 23.0 | 2.0 | -1.3 | -1.6 | 3.354", "6.2 | 6.77 | 33.9 | 2.2 | -1.7 | -2.2 | 3.394", "6.9 | 6.87 | 40.2 | 2.3 | -1.9 | -2.5 | 3.416", "7.5 | 6.81 | 45.3 | 2.2 | -2.2 | -2.7 | 3.434", "8.1 | 6.59 | 50.8 | 2.2 | -2.5 | -3.1 | 3.453", "8.8 | 6.36 | 56.1 | 2.1 | -2.9 | -3.4 | 3.474", "10.0 | 5.78 | 66.0 | 1.9 | -3.5 | -4.0 | 3.513"]}, "tests_of_stability_r2SCAN": {"columns": ["strain_percent", "lowest_phonon", "stiffness_of_the_softest_long_wave_GPa"], "rows": ["6.2 | 0.93 THz at q = (0.25, 0.375, 0.5) | 20.6"]}, "path_PBEsol_strain_percent_and_stress_GPa": "0.0 0.0; 1.0 1.46; 2.5 3.33; 3.8 4.57; 4.4 4.99; 5.0 5.3; 6.0 5.34; 6.8 5.19; 7.5 5.1", "path_RPBE_strain_percent_and_stress_GPa": "0.0 0.0; 1.0 1.38; 2.5 3.17; 5.0 5.29; 6.2 5.68; 6.8 5.69; 7.5 5.65; 10.0 4.83", "at_the_highest_stress_r2SCAN": {"space_group": "Cmcm (63)", "stresses_xx_yy_zz_yz_xz_xy_GPa_tension_positive": [0.0, 0.0, 6.87, 0.0, 0.0, 0.0], "bonds_in_the_cell_with_their_lengths_unstrained_and_here_ang": ["2 Hf–Hf: 3.19 to 3.42", "2 Hf–Hf: 3.12 to 3.13", "4 Hf–Hf: 3.19 to 3.19", "4 Hf–Hf: 3.12 to 3.10"], "structure": {"cell_ang": [[0.0, 0.0, 3.416], [0.0, -2.698, -1.708], [4.939, 0.0, 0.0]], "atoms_ang": ["Hf 1.235 -1.736 0.000", "Hf 3.704 -0.962 1.708"]}}, "run_times": ["r²SCAN relaxation of the crystal, in VASP (2 atoms): 469 s on 16 vCPUs (AMD EPYC).", "r²SCAN relaxations along the path, in VASP, 2 runs (2 atoms): 777 to 1,230 s each on 16 vCPUs (AMD EPYC, Intel Xeon).", "r²SCAN single point at the peak, and a trial of moments, in VASP (2 atoms): 817 s on 16 vCPUs (Intel Xeon).", "r²SCAN phonons and stiffness of the unstrained crystal, in VASP (36 atoms): 7,077 s on 32 vCPUs (AMD EPYC).", "r²SCAN phonons and stiffness of the strained crystal, in VASP (32 atoms): 5,762 s on 32 vCPUs (AMD EPYC).", "PBEsol relaxation of the crystal, in VASP (2 atoms): 74 s on 16 vCPUs (AMD EPYC).", "PBEsol relaxations along the path, in VASP (2 atoms): 933 s on 16 vCPUs (AMD EPYC).", "RPBE relaxation of the crystal, in VASP (2 atoms): 74 s on 16 vCPUs (AMD EPYC).", "RPBE relaxations along the path, in VASP (2 atoms): 1,192 s on 16 vCPUs (AMD EPYC)."]}